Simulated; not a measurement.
{"material": "P-6m2 ZrTe(10-10) on C2/c CaGa₄O₇(110)", "family": "metals on semiconductors and insulators", "design": {"substrate": "CaGa4O7", "film": "ZrTe", "fit": 1}, "method": "One abrupt interface between two stoichiometric slabs in vacuum, at 0 K, with the film strained to the substrate. Each crystal was relaxed beforehand in r²SCAN+rVV10 in VASP. The learned potential PET-MAD ranked its faces and endings, and with D3 chose the arrangement, and but for a ferromagnet set the film's thinning and inner displacements and each slab's far face, which DFT holds as they are. r²SCAN+rVV10 in our DFT code (PAW, 480 eV, dipole correction) relaxed up to 6 Å on each side of the interface, and the same atoms of each slab alone, for up to three pairs of endings. The values are those of the pair with the highest work of separation less what its two cuts cost in the potential. Band edges are those of the unstrained bulk crystals in HSE06, plus any spin–orbit shift from r²SCAN in VASP, lined up by the atoms' potentials in each slab's middle, and followed to the interface along any field there.", "check_against_measurements": {"summary": "The barriers were compared with published measurements on 249 pairs, whatever face was measured and with a pair's two barriers related by its measured gap, and were 0.45 eV off for electrons and 0.53 for holes (root mean square), with the largest misses on wide gaps. Their differences between two substrates under one metal beat predicting none, though for electrons only narrowly without the gaps of over 5 eV, but those between two metals on one substrate didn't: they were 0.44 eV off against 0.38, though 70% of those measured at 0.2 eV or more had the right sign. The works were compared with those of 62 pairs, mostly from liquid drops on ceramics or glass and then raised by 28% (the median by which the solid metals' calculated surface energies exceed their liquids' measured surface tensions), and were 0.76 J/m² too high on average, most of all on nitrides, SiC and diamond, and their differences were worse than predicting none (1.04 against 0.54 J/m²). The dipole is unchecked. Where two metals' barriers were calculated to differ by 0.65 eV or more, the measured difference was typically a third of that, so a ranking of metals is the calculation's, and may not hold in real contacts. The 25 electron barriers that were calculated at 0.6 eV or less, with 1.5 eV or more for holes, were 0.5 eV too low on average. About a fifth of the library was added after this comparison: most of its magnets, ordered alloys and semimetals, every crystal of over 24 atoms, and those with Pr, Nd or a noble gas. Eleven electron barriers with those metals, seven of them Cr's, were then 0.77 eV off, or 0.43 without Cr on BN, which was 2.2 eV too low. Three more were stopped unfinished.", "properties": {"electron barrier": {"bar": "missed, with an error in a change of substrate of 0.63 eV, against a bar of 0.40 and 1.31 for predicting no change", "least_change_taken_as_resolved": "0.65 eV"}, "hole barrier": {"bar": "missed, with an error in a change of substrate of 0.80 eV, against a bar of 0.40 and 1.71 for predicting no change", "least_change_taken_as_resolved": "0.8 eV"}}, "failed": {"a barrier's change between two metals on one substrate": "an error of 0.44 eV, against a bar of 0.40 and 0.38 for predicting no change", "work of separation": "an error in a change of 1.04 J/m², against a bar of 0.45 and 0.54 for predicting no change"}}, "known_limit": "Against measurements of liquid metals on crystals with a gap, this method's works of separation did worse than predicting no change. They are those of ideal, clean faces, and can be many times the measured ones, above all on diamond, SiC and nitrides.", "warnings": ["Nothing tests whether the two crystals would react, or whether this interface could be grown. Other faces, endings or oxygen contents can give very different values."], "substrate": {"formula": "CaGa4O7", "space_group": "C2/c", "lattice_lengths_A": [13.099, 9.117, 5.619], "face": "(110)", "cells_in_the_ending": 1, "outer_planes_before_relaxing": "GaO, O at 0.7 Å, CaO at 1.1 Å, GaO at 1.5 Å", "hse06_gap_eV": 4.48, "spin_orbit_coupling_included": true, "bare_ionisation_energy_eV": 7.76, "bare_electron_affinity_eV": 3.28}, "film": {"formula": "ZrTe", "space_group": "P-6m2", "lattice_lengths_A": [3.785, 3.785, 3.873], "face": "(10-10)", "cells_in_the_ending": 1, "outer_planes_before_relaxing": "Te, Zr at 1.1 Å", "bare_work_function_eV": 4.59}, "fit": "6 cells of ZrTe(10-10) on 2 of CaGa₄O₇(110), with [1-216] along [1-12], in 87.7 Å² and 192 atoms; the film is strained by +1.3% and −1.7% in the plane and +0.1% along its normal", "values": {"electron_barrier_eV": 1.76, "hole_barrier_eV": 2.72, "work_of_separation_J_per_m2": 0.55, "shortest_distance_across_A": 2.66, "interface_dipole_eV": -0.45}, "standard_errors": {}, "definitions": {"electron_barrier_eV": "The substrate's conduction edge less the Fermi level.", "hole_barrier_eV": "The Fermi level less the substrate's valence edge.", "work_of_separation_J_per_m2": "The energy to part the interface into two relaxed slabs, with the film still strained.", "shortest_distance_across_A": "The shortest distance between an atom of the substrate and one of the film.", "interface_dipole_eV": "How far joining raises the film's levels against the substrate's, from where a common vacuum level puts them."}, "search": ["the learned potential PET-MAD, with D3's dispersion, relaxed 32 placings, and has a work of separation of 0.57 J/m² for this one", "CaGa₄O₇ ends, before relaxing and in one cell of its face, in GaO, O at 0.7 Å, CaO at 1.1 Å, GaO at 1.5 Å", "ZrTe ends, before relaxing and in one cell of its face, in Te, Zr at 1.1 Å"], "other_endings": [], "bonding": "shortest distance across 2.66 Å (Te–Ga, the film's atom first); contacts within 1.17 times their covalent radii and 0.7 Å of both atoms' shortest: Te–Ga 2.3 per nm² at 2.66 Å, Te–Ca 2.3 per nm² at 3.28–3.32 Å", "structure": {"cell_A": [[3.936, 7.8, 0.0], [-7.301, 7.8, 0.0], [0.0, 0.0, 48.0]], "symbols": "O Ga O O Ca O Ga Ga O O Ga O O Ga O O Ga Ga O Ca O O Ga O O Ga O O Ca O Ga Ga O O Ga O O Ga O O Ga Ga O Ca O O Ga O O Ga O O Ca O Ga Ga O O Ga O O Ga O O Ga Ga O Ca O O Ga O O Ga O O Ca O Ga Ga O O Ga O O Ga O O Ga Ga O Ca O O Ga O O Ga O O Ca O Ga Ga O O Ga O O Ga O O Ga Ga O Ca O O Ga O O Ga O O Ca O Ga Ga O O Ga O O Ga O O Ga Ga O Ca O O Ga O Zr Te Zr Te Zr Te Zr Te Zr Te Zr Te Zr Te Zr Te Zr Te Zr Te Zr Te Zr Te Zr Te Zr Te Zr Te Zr Te Zr Te Zr Te Zr Te Zr Te Zr Te Zr Te Zr Te Zr Te", "substrate_atoms": 144, "positions_from_the_learned_potential_A": [[-4.04, 13.9, 6.98], [-0.85, 5.44, 7.59], [-4.72, 9.76, 7.67], [0.4, 6.65, 7.92], [-6.48, 8.63, 8.09], [-0.76, 3.87, 8.46], [2.11, 6.28, 8.41], [-4.17, 10.86, 8.9], [3.02, 7.57, 9.33], [2.03, 4.6, 9.28], [0.44, 3.84, 9.93], [0.77, 2.06, 10.09], [-3.7, 10.29, 10.61], [-3.19, 8.53, 10.74], [0.79, 7.77, 11.29], [-0.19, 4.8, 11.31], [-6.0, 9.16, 11.69], [0.66, 6.13, 12.2], [-2.04, 8.44, 12.21], [-3.64, 11.65, 12.5], [2.39, 5.76, 12.69], [-5.41, 10.24, 13.01], [3.47, 7.05, 13.47], [-0.42, 6.46, 13.66], [-0.69, 3.42, 14.38], [1.03, 2.84, 14.57], [2.62, 7.45, 15.03], [-5.19, 11.92, 15.35], [0.85, 6.04, 15.54], [-6.38, 9.25, 15.82], [-3.46, 11.56, 15.84], [-2.41, 8.51, 16.36], [-0.92, 5.11, 16.71], [-3.57, 9.92, 16.76], [-5.22, 9.18, 17.29], [0.85, 7.41, 17.44], [-1.96, 7.81, 18.0], [-3.2, 13.83, 18.15], [2.46, 5.29, 18.67], [-5.81, 10.11, 18.72], [1.3, 6.7, 19.08], [-4.95, 11.46, 19.6], [-0.35, 5.97, 19.61], [-0.28, 1.38, 19.9], [-3.23, 11.09, 20.09], [1.89, 7.77, 20.41], [-0.46, 4.58, 20.87], [1.26, 3.99, 21.06], [-6.31, 8.75, 21.77], [-4.58, 8.17, 21.97], [-3.0, 12.78, 22.43], [-3.5, 9.45, 22.75], [-4.77, 11.37, 22.94], [0.93, 6.73, 23.15], [-0.1, 1.25, 23.22], [-0.74, 6.08, 23.72], [0.77, 2.61, 24.07], [3.72, 7.42, 24.14], [2.06, 6.64, 24.63], [-4.7, 12.7, 24.82], [-0.18, 5.36, 25.3], [0.15, 3.57, 25.45], [-3.15, 10.61, 26.33], [1.39, 7.67, 25.95], [-4.28, 12.14, 26.55], [-3.3, 8.99, 27.27], [1.34, 3.52, 26.89], [-0.37, 6.7, 27.17], [0.17, 0.82, 27.17], [-3.79, 13.28, 27.79], [-6.18, 9.9, 28.0], [-4.66, 9.09, 28.63], [-2.36, 6.1, 6.98], [-2.54, 13.24, 7.59], [0.9, 9.76, 7.67], [-5.22, 6.65, 7.92], [-0.86, 8.63, 8.09], [-2.44, 11.67, 8.46], [-3.5, 6.28, 8.41], [-2.49, 3.06, 8.9], [-2.6, 7.57, 9.33], [-3.59, 4.6, 9.28], [-1.25, 11.64, 9.93], [-0.92, 9.86, 10.09], [-2.02, 2.49, 10.61], [2.43, 8.53, 10.74], [-4.83, 7.77, 11.29], [-1.87, 12.6, 11.31], [-0.38, 9.16, 11.69], [-4.95, 6.13, 12.2], [-0.35, 0.64, 12.21], [-1.96, 3.85, 12.5], [-3.23, 5.76, 12.69], [0.21, 10.24, 13.01], [-2.15, 7.05, 13.47], [-6.04, 6.46, 13.66], [-2.38, 11.22, 14.38], [-0.65, 10.64, 14.57], [-3.0, 7.45, 15.03], [-3.5, 4.12, 15.35], [-4.77, 6.04, 15.54], [-0.76, 9.25, 15.82], [-1.78, 3.76, 15.84], [3.21, 8.51, 16.36], [-2.6, 12.91, 16.71], [-1.88, 2.12, 16.76], [0.4, 9.18, 17.29], [-4.77, 7.41, 17.44], [3.66, 7.81, 18.0], [-1.51, 6.03, 18.15], [-3.16, 5.29, 18.67], [-0.19, 10.11, 18.72], [-4.32, 6.7, 19.08], [-3.27, 3.66, 19.6], [-2.04, 13.77, 19.61], [-1.96, 9.18, 19.9], [-1.54, 3.29, 20.09], [-3.73, 7.77, 20.41], [-2.15, 12.38, 20.87], [-0.42, 11.79, 21.06], [-0.69, 8.75, 21.77], [1.03, 8.17, 21.97], [-1.32, 4.97, 22.43], [2.12, 9.45, 22.75], [-3.09, 3.57, 22.94], [-4.69, 6.84, 23.3], [-1.78, 9.1, 23.23], [-2.4, 13.83, 23.76], [-0.96, 10.45, 24.13], [-1.86, 7.49, 24.2], [-3.52, 6.76, 24.76], [-3.02, 5.0, 24.87], [-1.91, 13.11, 25.38], [-1.55, 11.32, 25.58], [-1.49, 2.84, 25.99], [-4.01, 7.61, 26.3], [-2.55, 4.33, 26.53], [2.36, 8.94, 26.8], [-0.29, 11.3, 26.96], [-5.97, 6.67, 27.24], [-1.54, 8.68, 27.78], [-1.84, 5.25, 27.86], [-0.23, 9.89, 28.13], [1.4, 9.12, 28.35], [-3.38, 5.11, 41.02], [-5.21, 7.06, 40.24], [-1.5, 5.1, 38.04], [-3.33, 7.05, 36.92], [-3.4, 5.11, 34.75], [-5.19, 7.16, 33.64], [-1.5, 5.1, 31.52], [-3.28, 6.89, 30.18], [-3.29, 9.01, 41.02], [-5.11, 10.96, 40.24], [-1.41, 9.0, 38.04], [-3.23, 10.95, 36.92], [-3.26, 9.01, 34.76], [-5.09, 10.91, 33.58], [-1.49, 8.96, 31.51], [-3.1, 11.11, 30.19], [-3.19, 12.91, 41.02], [2.28, 7.06, 40.24], [-1.31, 12.9, 38.04], [-3.14, 14.86, 36.92], [-3.18, 12.92, 34.73], [2.29, 7.07, 33.63], [-1.37, 12.99, 31.59], [-3.13, 14.91, 30.27], [0.27, 1.21, 41.02], [-1.56, 3.16, 40.24], [-5.15, 9.0, 38.04], [0.32, 3.15, 36.92], [0.26, 1.22, 34.78], [-1.56, 3.12, 33.63], [-4.94, 9.01, 31.23], [0.29, 3.13, 30.28], [0.36, 5.11, 41.02], [-1.46, 7.06, 40.24], [2.24, 5.1, 38.04], [0.42, 7.05, 36.92], [0.39, 5.08, 34.73], [-1.46, 7.03, 33.67], [2.3, 5.11, 31.48], [0.38, 6.97, 30.29], [0.46, 9.01, 41.02], [-1.37, 10.96, 40.24], [2.34, 9.0, 38.04], [0.51, 10.95, 36.92], [0.46, 9.0, 34.76], [-1.37, 10.94, 33.66], [2.24, 8.97, 31.42], [0.38, 11.03, 30.44]], "relaxed_positions_A": [[-4.04, 13.9, 6.98], [-0.85, 5.44, 7.59], [-4.72, 9.76, 7.67], [0.4, 6.65, 7.92], [-6.48, 8.63, 8.09], [-0.76, 3.87, 8.46], [2.11, 6.28, 8.41], [-4.17, 10.86, 8.9], [3.02, 7.57, 9.33], [2.03, 4.6, 9.28], [0.44, 3.84, 9.93], [0.77, 2.06, 10.09], [-3.7, 10.29, 10.61], [-3.19, 8.53, 10.74], [0.79, 7.77, 11.29], [-0.19, 4.8, 11.31], [-6.0, 9.16, 11.69], [0.66, 6.13, 12.2], [-2.04, 8.44, 12.21], [-3.64, 11.65, 12.5], [2.39, 5.76, 12.69], [-5.41, 10.24, 13.01], [3.47, 7.05, 13.47], [-0.42, 6.46, 13.66], [-0.69, 3.42, 14.38], [1.03, 2.84, 14.57], [2.62, 7.45, 15.03], [-5.19, 11.92, 15.35], [0.85, 6.04, 15.54], [-6.38, 9.25, 15.82], [-3.46, 11.56, 15.84], [-2.41, 8.51, 16.36], [-0.92, 5.11, 16.71], [-3.57, 9.92, 16.76], [-5.22, 9.18, 17.29], [0.85, 7.41, 17.44], [-1.96, 7.81, 18.0], [-3.2, 13.83, 18.15], [2.46, 5.29, 18.67], [-5.81, 10.11, 18.72], [1.3, 6.7, 19.08], [-4.95, 11.46, 19.6], [-0.35, 5.97, 19.61], [-0.28, 1.38, 19.9], [-3.23, 11.09, 20.09], [1.89, 7.77, 20.41], [-0.46, 4.58, 20.87], [1.26, 3.99, 21.06], [-6.31, 8.75, 21.77], [-4.58, 8.17, 21.97], [-3.0, 12.78, 22.43], [-3.5, 9.45, 22.75], [-4.77, 11.37, 22.94], [0.93, 6.73, 23.14], [-0.1, 1.26, 23.23], [-0.74, 6.07, 23.72], [0.77, 2.62, 24.07], [3.72, 7.43, 24.15], [2.07, 6.64, 24.63], [-4.68, 12.71, 24.81], [-0.17, 5.37, 25.3], [0.15, 3.58, 25.46], [-3.14, 10.63, 26.29], [1.39, 7.67, 25.95], [-4.27, 12.15, 26.53], [-3.29, 9.0, 27.23], [1.34, 3.54, 26.9], [-0.38, 6.72, 27.16], [0.18, 0.83, 27.18], [-3.75, 13.28, 27.77], [-6.15, 9.91, 27.99], [-4.64, 9.08, 28.56], [-2.36, 6.1, 6.98], [-2.54, 13.24, 7.59], [0.9, 9.76, 7.67], [-5.22, 6.65, 7.92], [-0.86, 8.63, 8.09], [-2.44, 11.67, 8.46], [-3.5, 6.28, 8.41], [-2.49, 3.06, 8.9], [-2.6, 7.57, 9.33], [-3.59, 4.6, 9.28], [-1.25, 11.64, 9.93], [-0.92, 9.86, 10.09], [-2.02, 2.49, 10.61], [2.43, 8.53, 10.74], [-4.83, 7.77, 11.29], [-1.87, 12.6, 11.31], [-0.38, 9.16, 11.69], [-4.95, 6.13, 12.2], [-0.35, 0.64, 12.21], [-1.96, 3.85, 12.5], [-3.23, 5.76, 12.69], [0.21, 10.24, 13.01], [-2.15, 7.05, 13.47], [-6.04, 6.46, 13.66], [-2.38, 11.22, 14.38], [-0.65, 10.64, 14.57], [-3.0, 7.45, 15.03], [-3.5, 4.12, 15.35], [-4.77, 6.04, 15.54], [-0.76, 9.25, 15.82], [-1.78, 3.76, 15.84], [3.21, 8.51, 16.36], [-2.6, 12.91, 16.71], [-1.88, 2.12, 16.76], [0.4, 9.18, 17.29], [-4.77, 7.41, 17.44], [3.66, 7.81, 18.0], [-1.51, 6.03, 18.15], [-3.16, 5.29, 18.67], [-0.19, 10.11, 18.72], [-4.32, 6.7, 19.08], [-3.27, 3.66, 19.6], [-2.04, 13.77, 19.61], [-1.96, 9.18, 19.9], [-1.54, 3.29, 20.09], [-3.73, 7.77, 20.41], [-2.15, 12.38, 20.87], [-0.42, 11.79, 21.06], [-0.69, 8.75, 21.77], [1.03, 8.17, 21.97], [-1.32, 4.97, 22.43], [2.12, 9.45, 22.75], [-3.09, 3.57, 22.94], [-4.69, 6.83, 23.28], [-1.78, 9.1, 23.23], [-2.4, 13.83, 23.75], [-0.96, 10.46, 24.12], [-1.86, 7.49, 24.19], [-3.51, 6.74, 24.74], [-3.0, 4.99, 24.86], [-1.88, 13.13, 25.37], [-1.54, 11.34, 25.58], [-1.48, 2.84, 26.0], [-4.0, 7.62, 26.26], [-2.54, 4.33, 26.53], [2.36, 8.94, 26.8], [-0.28, 11.3, 26.96], [-5.96, 6.7, 27.22], [-1.55, 8.7, 27.8], [-1.82, 5.25, 27.87], [-0.22, 9.89, 28.12], [1.4, 9.1, 28.35], [-3.42, 5.1, 41.02], [-5.24, 7.05, 40.25], [-1.53, 5.1, 38.05], [-3.36, 7.05, 36.92], [-3.41, 5.1, 34.74], [-5.22, 7.11, 33.66], [-1.54, 5.1, 31.49], [-3.34, 6.93, 30.27], [-3.32, 9.0, 41.02], [-5.14, 10.95, 40.25], [-1.44, 9.0, 38.05], [-3.26, 10.95, 36.92], [-3.3, 9.0, 34.75], [-5.12, 10.92, 33.6], [-1.52, 8.96, 31.54], [-3.17, 11.07, 30.28], [-3.23, 12.9, 41.02], [2.25, 7.05, 40.25], [-1.34, 12.9, 38.05], [-3.17, 14.85, 36.92], [-3.22, 12.91, 34.73], [2.26, 7.07, 33.64], [-1.38, 12.97, 31.6], [-3.16, 14.87, 30.32], [0.23, 1.2, 41.02], [-1.59, 3.15, 40.25], [-5.19, 9.0, 38.05], [0.29, 3.15, 36.92], [0.24, 1.21, 34.75], [-1.59, 3.13, 33.63], [-5.07, 8.99, 31.36], [0.28, 3.13, 30.29], [0.33, 5.1, 41.02], [-1.49, 7.05, 40.25], [2.21, 5.1, 38.05], [0.39, 7.05, 36.92], [0.36, 5.08, 34.72], [-1.49, 7.02, 33.67], [2.26, 5.12, 31.49], [0.36, 6.99, 30.35], [0.42, 9.0, 41.02], [-1.4, 10.95, 40.25], [2.31, 9.0, 38.05], [0.48, 10.95, 36.92], [0.43, 9.0, 34.74], [-1.4, 10.94, 33.68], [2.27, 8.97, 31.44], [0.37, 10.99, 30.47]], "largest_force_eV_per_A": 0.052}, "run_times": ["structure search with the learned potential PET-MAD and D3 (192 atoms): 290 s on 16 vCPUs (Intel Xeon).", "r²SCAN+rVV10 potentials and edges of a bulk crystal in our DFT code (24 atoms): 10 s on 16 vCPUs (AMD EPYC).", "HSE06 band edges of a bulk crystal in our DFT code (24 atoms): 11 s on 60 vCPUs (AMD EPYC).", "r²SCAN+rVV10 relaxation of a slab in our DFT code, 2 runs (144 to 192 atoms): 78 to 833 s each on 16 vCPUs (AMD EPYC).", "r²SCAN+rVV10 single point of a slab in our DFT code (192 atoms): 390 s on 60 vCPUs (AMD EPYC).", "r²SCAN+rVV10 single point of a slab in our DFT code, 2 runs (48 to 144 atoms): 47 to 135 s each on 16 vCPUs (AMD EPYC).", "r²SCAN+rVV10 relaxation of a slab in our DFT code (48 atoms): 332 s on 16 vCPUs (Intel Xeon)."]}